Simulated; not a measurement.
{"material": "P-31m SrSb₂O₆(10-11) on I-42d ZnSnSb₂(110)", "family": "junctions of semiconductors and insulators", "design": {"substrate": "ZnSnSb2", "film": "SrSb2O6", "fit": 1}, "method": "One abrupt interface between two stoichiometric slabs in vacuum, at 0 K, with the film strained to the substrate. Indices are on the axes of each space group's standard setting. Each crystal was relaxed beforehand in r²SCAN+rVV10 in VASP. The learned potential PET-MAD ranked its faces and endings, and with D3 chose the arrangement, and but for magnetic metals and some other magnets set the film's thinning and inner displacements and each slab's far face, which DFT holds as they are. r²SCAN+rVV10 in our DFT code (PAW, 480 eV, dipole correction) relaxed up to 6 Å on each side of the interface, and the same atoms of each slab alone, for up to three pairs of endings. The values are those of the pair with the highest work of separation less the cost of its two cuts, which is the potential's less what the bare slabs gain in DFT. Band edges are those of the unstrained bulk crystals in HSE06, plus any spin–orbit shift from r²SCAN in VASP, lined up by the atoms' potentials in each slab's middle, and followed to the interface along any field there.", "check_against_measurements": {"summary": "The valence offsets were compared with published measurements on 103 pairs, whatever face was measured, and the conduction offsets on 40, many of them derived from measured gaps. They were 0.91 and 0.93 eV off (root mean square). Half of the valence offsets were within 0.38 eV, but 19 missed by over 1 eV, and the worst by 3.9 eV. Sorted afterwards, those with a face that is said to be made neutral by a partly filled plane, or with a warning of a field, did no better than predicting no change, and those with a gap of over 6 eV were about 1.2 eV off. The work and the dipole are unchecked. About a fifth of the library was added after this comparison: most of its magnets, ordered alloys and semimetals, every crystal of over 24 atoms, and those with Pr, Nd or a noble gas.", "properties": {"valence offset": {"bar": "missed, with a mean error in a change of 0.92 eV, against a bar of 0.35 and 1.76 for predicting no change", "least_change_taken_as_resolved": "0.95 eV"}, "conduction offset": {"bar": "missed, with a mean error in a change of 0.70 eV, against a bar of 0.35 and 1.42 for predicting no change", "least_change_taken_as_resolved": "0.95 eV"}}}, "known_limit": "Our DFT code often warns that a k-mesh, which is shifted off Γ, lacks the crystal's symmetry. For 107 bulk crystals with that warning, the HSE06 gaps were within 0.1 eV of VASP's. Its effect on the slabs is untested.", "warnings": ["Nothing tests how far the two crystals would react in time, or whether this interface could be grown. Other faces, endings or oxygen contents can give very different values."], "caution": "Some of these results are doubtful; see the notes after them.", "substrate": {"formula": "ZnSnSb2", "space_group": "I-42d", "lattice_lengths_A": [6.287, 6.287, 12.616], "face": "(110)", "cells_in_the_ending": 1, "outer_planes_before_relaxing": "ZnSnSb₂, ZnSnSb₂ at 2.3 Å", "on_the_relaxed_bare_face": "each element's outermost atom lies at a depth of 0.0 Å for Sb, 0.8 Å for Sn and 0.8 Å for Zn", "hse06_gap_eV": 0.36, "r2scan_rvv10_gap_without_spin_orbit_coupling_eV": 0.23, "spin_orbit_coupling_included": true, "bare_ionisation_energy_eV": 4.6, "bare_electron_affinity_eV": 4.24}, "film": {"formula": "SrSb2O6", "space_group": "P-31m", "lattice_lengths_A": [5.286, 5.286, 5.347], "face": "(10-11)", "cells_in_the_ending": 1, "outer_planes_before_relaxing": "O₂, SbO at 0.7 Å, SrO at 1.3 Å, Sb at 1.7 Å", "on_the_relaxed_bare_face": "each element's outermost atom lies at a depth of 0.0 Å for O, 0.7 Å for Sb and 1.1 Å for Sr", "note": "The lattice lengths are the unstrained crystal's, and the bare levels the strained film's.", "hse06_gap_eV": 4.86, "r2scan_rvv10_gap_without_spin_orbit_coupling_eV": 3.7, "spin_orbit_coupling_included": true, "bare_ionisation_energy_eV": 8.75, "bare_electron_affinity_eV": 3.89}, "fit": "3 cells of SrSb₂O₆(10-11) on 2 of ZnSnSb₂(110), with [11-2-3] along [1-11], in 112.2 Å² and 242 atoms; the film is strained by +3.2% and −2.7% in the plane and +0.3% along its normal", "values": {"valence_offset_eV": -3.68, "conduction_offset_eV": 0.81, "work_of_separation_J_per_m2": 0.88, "shortest_distance_across_A": 1.9, "interface_dipole_eV": 0.46, "alignment": "straddling (type I), with the lower conduction edge in ZnSnSb₂ and the higher valence edge in ZnSnSb₂"}, "standard_errors": {}, "definitions": {"valence_offset_eV": "The film's valence edge less the substrate's.", "conduction_offset_eV": "The film's conduction edge less the substrate's.", "work_of_separation_J_per_m2": "The energy to part the interface into two relaxed slabs, with the film still strained.", "shortest_distance_across_A": "The shortest distance between an atom of the substrate and one of the film.", "interface_dipole_eV": "How far joining raises the film's levels against the substrate's, from where a common vacuum level puts them."}, "search": ["the learned potential PET-MAD, with D3's dispersion, relaxed 32 placings, and has a work of separation of 0.85 J/m² for this one", "ZnSnSb₂ ends, before relaxing and in one cell of its face, in ZnSnSb₂, ZnSnSb₂ at 2.3 Å", "SrSb₂O₆ ends, before relaxing and in one cell of its face, in O₂, SbO at 0.7 Å, SrO at 1.3 Å, Sb at 1.7 Å"], "other_endings": [], "bonding": "shortest distance across 1.90 Å (O–Zn, the film's atom first); contacts within 1.17 times their covalent radii and 0.7 Å of both atoms' shortest: O–Zn 2.7 per nm² at 1.90–2.05 Å, O–Sb 2.7 per nm² at 1.97–2.05 Å, O–Sn 0.9 per nm² at 2.04 Å, Sb–Sb 0.9 per nm² at 2.82 Å, Sr–Sn 0.9 per nm² at 3.47 Å", "structure": {"cell_A": [[7.717, 0.0, 0.0], [2.527, 14.536, 0.0], [0.0, 0.0, 56.0]], "symbols": "Sb Zn Sn Sb Sb Zn Sn Sb Sb Zn Sn Sb Sb Zn Sn Sb Sb Zn Sn Sb Sb Zn Sn Sb Sb Zn Sn Sb Sb Zn Sn Sb Sb Zn Sn Sb Sb Zn Sn Sb Sb Zn Sn Sb Sb Zn Sn Sb Sb Zn Sn Sb Sb Zn Sn Sb Sb Zn Sn Sb Sb Zn Sn Sb Sb Zn Sn Sb Sb Zn Sn Sb Sb Zn Sn Sb Sb Zn Sn Sb O O Sb O Sr O Sb O O O O Sb O Sr O Sb O O O O Sb O Sr O Sb O O O O Sb O Sr O Sb O O O O Sb O Sr O Sb O O O O Sb O Sr O Sb O O O O Sb O Sr O Sb O O O O Sb O Sr O Sb O O O O Sb O Sr O Sb O O O O Sb O Sr O Sb O O O O Sb O Sr O Sb O O O O Sb O Sr O Sb O O O O Sb O Sr O Sb O O O O Sb O Sr O Sb O O O O Sb O Sr O Sb O O O O Sb O Sr O Sb O O O O Sb O Sr O Sb O O O O Sb O Sr O Sb O O", "substrate_atoms": 80, "positions_from_the_learned_potential_A": [[3.66, 2.76, 7.18], [8.55, 7.48, 7.94], [6.1, 3.93, 7.93], [6.26, 6.55, 7.14], [2.65, 6.46, 9.52], [2.61, 14.47, 9.48], [2.55, 3.64, 9.62], [7.66, 2.57, 9.78], [6.33, 6.27, 11.71], [6.42, 3.63, 11.85], [3.86, 0.0, 11.85], [3.92, 2.82, 11.97], [7.78, 2.82, 13.95], [2.56, 3.63, 14.07], [0.0, 0.0, 14.07], [2.48, 6.26, 14.19], [3.78, 2.63, 16.18], [8.98, 7.27, 16.3], [6.42, 3.63, 16.3], [6.48, 6.46, 16.41], [2.62, 6.46, 18.4], [0.0, 0.0, 18.52], [2.56, 3.63, 18.52], [7.64, 2.63, 18.64], [6.34, 6.26, 20.62], [6.42, 3.63, 20.74], [3.86, 0.0, 20.74], [3.92, 2.82, 20.86], [7.91, 2.82, 22.68], [2.6, 3.74, 22.89], [7.68, 0.02, 22.94], [2.45, 6.31, 23.16], [4.06, 2.55, 24.65], [6.35, 14.52, 25.1], [6.57, 3.76, 24.92], [6.35, 6.49, 25.56], [2.6, 5.75, 27.28], [7.45, 0.17, 27.34], [3.28, 3.01, 27.25], [0.46, 2.61, 26.89], [8.79, 10.03, 7.18], [3.43, 0.21, 7.94], [3.5, 11.2, 7.93], [3.66, 13.82, 7.14], [7.77, 13.73, 9.52], [5.21, 7.2, 9.48], [7.67, 10.91, 9.62], [5.06, 9.84, 9.78], [3.74, 13.54, 11.71], [3.82, 10.9, 11.85], [1.26, 7.27, 11.85], [9.04, 10.09, 11.97], [5.18, 10.09, 13.95], [7.68, 10.9, 14.07], [5.12, 7.27, 14.07], [7.61, 13.53, 14.19], [8.9, 9.9, 16.18], [6.39, 14.54, 16.3], [3.82, 10.9, 16.3], [3.88, 13.72, 16.41], [7.74, 13.72, 18.4], [5.12, 7.27, 18.52], [7.68, 10.9, 18.52], [5.05, 9.9, 18.64], [3.75, 13.53, 20.62], [3.82, 10.9, 20.74], [8.98, 7.27, 20.74], [9.04, 10.09, 20.86], [5.13, 10.1, 22.88], [7.66, 10.79, 22.99], [5.13, 7.26, 23.06], [7.61, 13.42, 23.05], [8.87, 9.81, 25.11], [8.94, 7.15, 25.41], [3.64, 11.08, 25.09], [3.8, 13.85, 25.33], [7.56, 13.89, 27.35], [5.06, 6.13, 28.11], [7.47, 11.01, 27.24], [5.02, 9.57, 26.99], [7.83, 1.84, 48.86], [4.85, 1.93, 48.77], [2.87, 12.6, 48.16], [4.22, 14.12, 48.1], [6.91, 14.22, 47.77], [9.46, 14.04, 47.38], [0.6, 0.95, 47.18], [2.15, 2.18, 46.77], [6.86, 2.11, 46.45], [4.0, 0.43, 45.43], [1.03, 0.38, 45.3], [2.52, 1.63, 44.87], [8.11, 12.78, 44.56], [2.98, 12.73, 44.22], [5.58, 12.62, 43.97], [6.9, 14.09, 43.67], [5.9, 0.77, 43.25], [2.89, 0.75, 43.11], [2.58, 13.57, 41.93], [7.29, 13.54, 41.79], [6.28, 0.23, 41.37], [7.61, 1.7, 41.07], [2.49, 1.62, 40.78], [5.08, 1.53, 40.48], [2.95, 12.69, 40.18], [4.48, 13.91, 39.76], [9.18, 13.88, 39.62], [6.34, 12.17, 38.44], [3.33, 12.14, 38.3], [4.86, 13.37, 37.88], [3.66, 0.3, 37.58], [6.25, 0.22, 37.29], [1.13, 0.13, 36.99], [2.46, 1.6, 36.69], [8.24, 12.51, 36.27], [5.23, 12.49, 36.13], [5.85, 1.09, 34.95], [2.84, 1.05, 34.81], [8.62, 11.97, 34.39], [9.99, 13.43, 34.08], [4.87, 13.39, 33.68], [7.48, 13.28, 33.43], [6.3, 0.24, 33.22], [7.86, 1.45, 32.77], [4.77, 1.39, 32.66], [4.55, 14.45, 31.11], [9.17, 14.29, 31.34], [0.4, 1.02, 30.81], [5.86, 12.07, 30.59], [8.38, 12.13, 30.55], [6.78, 2.31, 30.1], [4.72, 13.31, 29.37], [6.91, 14.36, 29.13], [0.48, 0.07, 29.08], [6.1, 6.69, 48.86], [3.12, 6.78, 48.77], [6.33, 2.91, 48.16], [7.68, 4.42, 48.1], [2.66, 4.53, 47.77], [5.2, 4.35, 47.38], [6.59, 5.8, 47.18], [8.13, 7.02, 46.77], [5.13, 6.96, 46.45], [2.27, 5.27, 45.43], [7.02, 5.22, 45.3], [8.51, 6.47, 44.87], [3.85, 3.09, 44.56], [6.44, 3.04, 44.22], [1.32, 2.93, 43.97], [2.65, 4.4, 43.67], [4.17, 5.62, 43.25], [1.16, 5.59, 43.11], [6.04, 3.88, 41.93], [3.03, 3.85, 41.79], [4.55, 5.07, 41.37], [5.88, 6.54, 41.07], [8.47, 6.46, 40.78], [3.35, 6.38, 40.48], [6.41, 3.0, 40.18], [7.94, 4.22, 39.76], [4.93, 4.19, 39.62], [2.08, 2.48, 38.44], [6.79, 2.45, 38.3], [8.32, 3.68, 37.88], [1.93, 5.14, 37.58], [4.52, 5.06, 37.29], [7.11, 4.98, 36.99], [8.44, 6.45, 36.69], [3.98, 2.82, 36.27], [0.97, 2.8, 36.13], [4.12, 5.93, 34.95], [1.11, 5.9, 34.81], [4.36, 2.28, 34.39], [5.69, 3.75, 34.1], [8.27, 3.71, 33.77], [3.14, 3.55, 33.49], [4.46, 5.02, 33.21], [5.95, 6.3, 32.8], [2.96, 6.19, 32.67], [7.82, 4.63, 31.25], [4.83, 4.46, 31.34], [6.27, 5.81, 30.9], [1.65, 2.53, 30.33], [4.24, 2.01, 30.42], [4.95, 6.96, 29.95], [8.05, 3.79, 29.45], [1.65, 5.32, 29.03], [6.44, 5.02, 29.05], [4.37, 11.53, 48.86], [9.11, 11.62, 48.77], [4.6, 7.76, 48.16], [5.95, 9.27, 48.1], [8.64, 9.37, 47.77], [3.47, 9.2, 47.38], [4.86, 10.64, 47.18], [6.4, 11.87, 46.77], [3.4, 11.8, 46.45], [8.26, 10.12, 45.43], [5.29, 10.07, 45.3], [6.78, 11.32, 44.87], [2.12, 7.94, 44.56], [4.71, 7.88, 44.22], [7.3, 7.78, 43.97], [8.63, 9.24, 43.67], [2.44, 10.47, 43.25], [7.15, 10.44, 43.11], [4.31, 8.73, 41.93], [9.02, 8.69, 41.79], [2.82, 9.92, 41.37], [4.15, 11.39, 41.07], [6.74, 11.31, 40.78], [9.34, 11.22, 40.48], [4.68, 7.84, 40.18], [6.21, 9.07, 39.76], [3.2, 9.04, 39.62], [8.07, 7.33, 38.44], [5.06, 7.3, 38.3], [6.59, 8.52, 37.88], [7.92, 9.99, 37.58], [2.79, 9.91, 37.29], [5.38, 9.82, 36.99], [6.71, 11.29, 36.69], [2.25, 7.67, 36.27], [6.96, 7.64, 36.13], [2.39, 10.78, 34.95], [7.1, 10.74, 34.81], [2.63, 7.12, 34.39], [3.96, 8.58, 34.07], [6.55, 8.56, 33.71], [9.16, 8.4, 33.45], [2.76, 9.9, 33.21], [4.29, 11.1, 32.78], [8.97, 11.06, 32.66], [6.02, 9.41, 31.21], [3.07, 9.36, 31.31], [4.52, 10.65, 30.83], [7.59, 7.3, 30.74], [2.37, 7.13, 30.58], [3.28, 11.99, 30.13], [6.63, 8.6, 29.48], [7.94, 10.22, 29.04], [4.69, 9.82, 28.97]], "relaxed_positions_A": [[3.66, 2.76, 7.18], [8.55, 7.48, 7.94], [6.1, 3.93, 7.93], [6.26, 6.55, 7.14], [2.65, 6.46, 9.52], [2.61, 14.47, 9.48], [2.55, 3.64, 9.62], [7.66, 2.57, 9.78], [6.33, 6.27, 11.71], [6.42, 3.63, 11.85], [3.86, 0.0, 11.85], [3.92, 2.82, 11.97], [7.78, 2.82, 13.95], [2.56, 3.63, 14.07], [0.0, 0.0, 14.07], [2.48, 6.26, 14.19], [3.78, 2.63, 16.18], [8.98, 7.27, 16.3], [6.42, 3.63, 16.3], [6.48, 6.46, 16.41], [2.62, 6.46, 18.4], [0.0, 0.0, 18.52], [2.56, 3.63, 18.52], [7.64, 2.63, 18.64], [6.34, 6.26, 20.62], [6.42, 3.63, 20.74], [3.86, 0.0, 20.74], [3.92, 2.82, 20.86], [7.92, 2.81, 22.67], [2.62, 3.74, 22.9], [7.66, 0.01, 22.93], [2.43, 6.32, 23.17], [4.07, 2.52, 24.65], [6.31, 14.48, 25.07], [6.58, 3.73, 24.91], [6.33, 6.45, 25.55], [2.61, 5.79, 27.29], [7.44, 0.18, 27.38], [3.3, 3.04, 27.24], [0.48, 2.61, 26.9], [8.79, 10.03, 7.18], [3.43, 0.21, 7.94], [3.5, 11.2, 7.93], [3.66, 13.82, 7.14], [7.77, 13.73, 9.52], [5.21, 7.2, 9.48], [7.67, 10.91, 9.62], [5.06, 9.84, 9.78], [3.74, 13.54, 11.71], [3.82, 10.9, 11.85], [1.26, 7.27, 11.85], [9.04, 10.09, 11.97], [5.18, 10.09, 13.95], [7.68, 10.9, 14.07], [5.12, 7.27, 14.07], [7.61, 13.53, 14.19], [8.9, 9.9, 16.18], [6.39, 14.54, 16.3], [3.82, 10.9, 16.3], [3.88, 13.72, 16.41], [7.74, 13.72, 18.4], [5.12, 7.27, 18.52], [7.68, 10.9, 18.52], [5.05, 9.9, 18.64], [3.75, 13.53, 20.62], [3.82, 10.9, 20.74], [8.98, 7.27, 20.74], [9.04, 10.09, 20.86], [5.11, 10.09, 22.91], [7.65, 10.77, 22.97], [5.11, 7.26, 23.06], [7.59, 13.41, 23.05], [8.85, 9.8, 25.1], [8.9, 7.14, 25.39], [3.61, 11.1, 25.12], [3.76, 13.87, 25.34], [7.53, 13.9, 27.35], [5.09, 6.15, 28.11], [7.45, 11.0, 27.24], [5.0, 9.55, 26.99], [7.86, 1.87, 48.86], [4.88, 1.96, 48.77], [2.89, 12.62, 48.16], [4.25, 14.14, 48.1], [6.94, 14.24, 47.77], [9.49, 14.06, 47.37], [0.63, 0.97, 47.17], [2.18, 2.2, 46.77], [6.89, 2.14, 46.45], [4.03, 0.45, 45.43], [1.06, 0.4, 45.3], [2.55, 1.65, 44.87], [8.14, 12.81, 44.55], [3.01, 12.75, 44.22], [5.6, 12.64, 43.96], [6.93, 14.11, 43.67], [5.93, 0.8, 43.25], [2.92, 0.77, 43.11], [2.61, 13.59, 41.93], [7.32, 13.56, 41.79], [6.31, 0.25, 41.37], [7.64, 1.72, 41.07], [2.52, 1.64, 40.77], [5.11, 1.56, 40.48], [2.98, 12.71, 40.18], [4.51, 13.94, 39.76], [9.21, 13.91, 39.62], [6.37, 12.2, 38.44], [3.36, 12.16, 38.3], [4.89, 13.39, 37.88], [3.69, 0.32, 37.58], [6.28, 0.24, 37.28], [1.16, 0.16, 36.99], [2.49, 1.62, 36.69], [8.27, 12.54, 36.27], [5.26, 12.51, 36.13], [5.88, 1.11, 34.95], [2.87, 1.08, 34.81], [8.65, 11.99, 34.39], [10.01, 13.45, 34.1], [4.89, 13.42, 33.64], [7.5, 13.3, 33.44], [6.33, 0.26, 33.23], [7.88, 1.46, 32.78], [4.79, 1.4, 32.67], [4.56, 14.45, 31.14], [9.19, 14.31, 31.36], [0.41, 1.03, 30.82], [5.87, 12.07, 30.58], [8.41, 12.16, 30.53], [6.8, 2.32, 30.12], [4.74, 13.34, 29.4], [6.88, 14.36, 29.15], [0.49, 0.06, 29.12], [6.13, 6.71, 48.86], [3.15, 6.8, 48.77], [6.35, 2.93, 48.16], [7.71, 4.45, 48.1], [2.68, 4.55, 47.77], [5.23, 4.37, 47.37], [6.62, 5.82, 47.17], [8.16, 7.04, 46.77], [5.16, 6.98, 46.45], [2.3, 5.29, 45.43], [7.05, 5.25, 45.3], [8.54, 6.5, 44.87], [3.88, 3.12, 44.55], [6.47, 3.06, 44.22], [1.35, 2.95, 43.96], [2.68, 4.42, 43.67], [4.2, 5.64, 43.25], [1.19, 5.61, 43.11], [6.07, 3.9, 41.93], [3.06, 3.87, 41.79], [4.58, 5.1, 41.37], [5.91, 6.57, 41.07], [8.5, 6.48, 40.77], [3.38, 6.4, 40.48], [6.44, 3.02, 40.18], [7.97, 4.25, 39.76], [4.96, 4.22, 39.62], [2.11, 2.51, 38.44], [6.82, 2.47, 38.3], [8.35, 3.7, 37.88], [1.96, 5.17, 37.58], [4.55, 5.09, 37.28], [7.14, 5.0, 36.99], [8.47, 6.47, 36.69], [4.01, 2.85, 36.27], [1.0, 2.82, 36.13], [4.15, 5.95, 34.95], [1.14, 5.92, 34.81], [4.39, 2.3, 34.39], [5.71, 3.77, 34.11], [8.3, 3.74, 33.74], [3.18, 3.57, 33.5], [4.49, 5.04, 33.22], [5.98, 6.3, 32.81], [2.99, 6.21, 32.67], [7.84, 4.64, 31.27], [4.85, 4.49, 31.36], [6.3, 5.83, 30.92], [1.67, 2.53, 30.35], [4.26, 2.04, 30.42], [5.0, 6.98, 29.98], [8.07, 3.8, 29.46], [1.68, 5.32, 29.05], [6.47, 5.03, 29.07], [4.4, 11.56, 48.86], [9.14, 11.65, 48.77], [4.62, 7.78, 48.16], [5.98, 9.29, 48.1], [8.67, 9.39, 47.77], [3.5, 9.22, 47.37], [4.89, 10.66, 47.17], [6.43, 11.89, 46.77], [3.43, 11.83, 46.45], [8.29, 10.14, 45.43], [5.32, 10.09, 45.3], [6.81, 11.34, 44.87], [2.15, 7.96, 44.55], [4.74, 7.91, 44.22], [7.33, 7.8, 43.96], [8.66, 9.27, 43.67], [2.47, 10.49, 43.25], [7.18, 10.46, 43.11], [4.34, 8.75, 41.93], [9.05, 8.72, 41.79], [2.85, 9.94, 41.37], [4.18, 11.41, 41.07], [6.77, 11.33, 40.77], [9.37, 11.25, 40.48], [4.71, 7.87, 40.18], [6.24, 9.09, 39.76], [3.23, 9.06, 39.62], [8.1, 7.35, 38.44], [5.09, 7.32, 38.3], [6.62, 8.55, 37.88], [7.95, 10.01, 37.58], [2.82, 9.93, 37.28], [5.41, 9.85, 36.99], [6.74, 11.31, 36.69], [2.28, 7.69, 36.27], [6.99, 7.66, 36.13], [2.42, 10.8, 34.95], [7.13, 10.77, 34.81], [2.66, 7.15, 34.39], [3.99, 8.6, 34.07], [6.58, 8.58, 33.68], [9.19, 8.43, 33.47], [2.79, 9.92, 33.21], [4.3, 11.11, 32.77], [8.99, 11.08, 32.66], [6.03, 9.42, 31.21], [3.08, 9.38, 31.32], [4.54, 10.66, 30.82], [7.62, 7.32, 30.76], [2.42, 7.14, 30.56], [3.3, 11.99, 30.11], [6.65, 8.6, 29.5], [7.93, 10.22, 29.06], [4.68, 9.78, 28.98]], "largest_force_eV_per_A": 0.059}, "notes_on_the_results": {"warnings": ["r²SCAN all but closes ZnSnSb₂'s gap, so its edges are less sure.", "The joined cell has rearranged, moving an atom of Zn in ZnSnSb₂ by 1.3 Å, and another search could end elsewhere."]}, "run_times": ["structure search with the learned potential PET-MAD and D3 (242 atoms): 571 s on 16 vCPUs (AMD EPYC).", "r²SCAN+rVV10 potentials and edges of a bulk crystal in our DFT code, 2 runs (8 to 9 atoms): 5 to 10 s each on 16 vCPUs (AMD EPYC).", "HSE06 band edges of a bulk crystal in our DFT code, 2 runs (8 to 9 atoms): 9 to 34 s each on 16 vCPUs (AMD EPYC, Intel Xeon).", "r²SCAN+rVV10 relaxation of a slab in our DFT code, 3 runs (80 to 242 atoms): 82 to 1,754 s each on 16 vCPUs (AMD EPYC, Intel Xeon).", "r²SCAN+rVV10 single point of a slab in our DFT code (242 atoms): 549 s on 60 vCPUs (Intel Xeon).", "r²SCAN+rVV10 single point of a slab in our DFT code, 2 runs (80 to 162 atoms): 107 to 205 s each on 16 vCPUs (AMD EPYC, Intel Xeon)."]}